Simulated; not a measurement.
{"formula": "Rb3Gd(BO3)2", "space_group": "P-3m1", "property": "magnetic ground state among collinear orders", "method": {"name": "r²SCAN", "program": "dft", "known_error": "On compounds whose moments are Gd's in our tests, it told rightly whether a magnet has a net moment or is an antiferromagnet in 74 of 88, and gave a net moment to 14 of the 68 antiferromagnets. Its competing phases and elements may have used any of our builds. Put on one zero, their energies agreed within 0.13 meV per atom in nine of ten, but about one magnetic run in fifty ended in another state."}, "notes": ["The moments are spins alone, and a site's is that within a sphere whose radius is about 0.4 of its atom's shortest bond.", "The gap in r²SCAN is typically 20 to 30% too narrow, by our tests."], "caution": "Some of these results are doubtful; see the notes after them.", "values": {"magnetic_order": "ferromagnetic", "kind_of_order_is_decided_in_this_method": false, "net_moment_μB_per_formula_unit": 7.0, "magnetisation_T": 0.42, "site_moments_μB": {"Gd": 6.87}, "list_of_orders": [{"order": "spins opposed in 2/3 of the Gd–Gd pairs at 5.65 Å and all at 7.10 Å", "energy_meV_per_magnetic_atom": -0.2}, {"order": "spins opposed in 2/3 of the Gd–Gd pairs at 5.65 Å and none at 7.10 Å", "energy_meV_per_magnetic_atom": -0.2}, {"order": "spins opposed in none of the Gd–Gd pairs at 5.65 Å and all at 7.10 Å", "energy_meV_per_magnetic_atom": 0.0}, {"order": "parallel spins", "energy_meV_per_magnetic_atom": 0}]}, "structure": {"cell": {"a": 5.654, "c": 7.098}, "sites": [["Rb", "1a", 0, 0, 0], ["Rb", "2d", "1/3", "2/3", 0.2474], ["Gd", "1b", 0, 0, 0.5], ["B", "2d", "1/3", "2/3", 0.6923], ["O", "6i", 0.1916, 0.8084, 0.6922]], "relaxed_in": "r²SCAN", "starting_structure": "a guess, made by putting other elements into another crystal's structure, and relaxing or resizing it with learned potentials"}, "ground_state": {"method": "r²SCAN", "program": "dft", "energy_above_hull_meV_per_atom": 0}, "notes_on_the_results": {"notes": ["By their coarse meshes of k-points, the list's energies can be several meV off.", "The lowest orders that were compared lie within 1 meV per magnetic atom of each other, so in this method the crystal would order only below about 10 K, if at all, unless other pairs of spins couple more strongly.", "The magnetic order is undecided, since the lowest states are too close to rank with confidence. One of them has opposed spins and no net moment, and the values are for another.", "No state is clearly lower than this one, of those found from four collinear starts. The list's distances and energies, per Gd, are from rougher runs with fewer k-points, on the structure relaxed from parallel spins. With the full k-points, and relaxed only where that promised a gain, the best other state lies 0.2 meV per Gd lower. That is so slight that parallel spins are shown by convention."]}}